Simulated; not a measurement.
{"film": "amorphous In–Ga–Zn oxide (In:Ga:Zn = 5:1:6)", "defect": "one added F", "series": "Added F atoms in amorphous In–Ga–Zn oxide (In:Ga:Zn = 5:1:6), from site to site", "method": "Plane-wave PAW DFT in our DFT code, at the one k-point (¼, ¼, ¼) and at the film's own fixed lattice. r²SCAN found the structures, with the middle of a smooth cutoff at 330 eV in the searches and then at 540 eV. HSE06, DD-PBE0 and HISS are single points at those structures, at 510 eV. DD-PBE0 has 1/ε∞ = 0.256 of exact exchange, by the film's calculated ε∞, and HISS is a double range-separated hybrid. An even number of electrons was relaxed without spin, and then tested for a lower magnetic state in r²SCAN, but not in the hybrids. \"HSE06, relaxed\" is no single point, but has each structure converged again in HSE06. At each charge DFT relaxed starting structures about the site. Where a first round of those gave a form of the wanted sort, with an even number of electrons, a learned potential proposed more. The lowest form of that sort was taken, which needn't be the lowest in the cell. Where hops were searched, it then settled, step by step, into any lower minimum that it reaches with its charge kept, either over less than 0.2 eV or, if that minimum is no hop away, by a way no higher than its lowest hop. The film wasn't annealed about it. Only the ion F⁻ was searched, between the film's atoms or in the place of an O that it pushes out. The first starts lay within about 3.5 Å of the chosen O, and were followed wherever they relaxed to. A hop moves the defect by over 1.5 Å, or changes which anions are bonded to each other. It keeps its charge all the way, and in r²SCAN has a barrier back of at least 0.15 eV. Ways on which the charge leaves for a band weren't aimed at, and don't count. A move of under 2.5 Å counts only if the ion both loses a metal and gains one. Changing places with an O was hardly searched. A hop may only cross the void that it's in, and leaving that can take several times as much, so the lowest doesn't show how mobile it is. A hop's barrier is r²SCAN's highest saddle over the start, with no zero-point energy or correction for images. Where it has several, those within 0.1 eV of that one were tested too, and some lower ones, as where its prefactor is large. Its rate adds the waiting time over any of them that lengthens the wait by a quarter or more in some method. An untested one may still be the slowest. A rate is along that one way, and counts no time in any minimum but the start. A hop's end may fall further. A single hop may be undone, so these aren't the activation energies of diffusion. Climbing-image nudged elastic bands (NEBs) ran towards the likeliest neighbouring minima. A saddle was sought at each hump, and any that converged was relaxed down both sides, until saddles, or NEBs with no hump, joined the two ends, or a few rounds had run. The lowest hops found are given, with each sort of end in turn. Rates are from harmonic transition-state theory with quantum modes and no thermal expansion, times Skodje and Truhlar's tunnelling factor for a parabolic barrier. A prefactor is one saddle's rate divided by exp(−barrier/kT), so it includes the zero-point energy, which the barrier leaves out. Every method's rate has r²SCAN's prefactor, in which any other mode within 15 cm⁻¹ of zero counts as 15. The modes are the whole cell's, at the lower cutoff. Structures and charges are r²SCAN's. A way that was still unjoined after a few rounds of NEBs was dropped, unless those put it under every joined hop, in which case more were run. In, Ga and Zn count as bonded to O, F or N within 2.65, 2.35 and 2.5 Å, and to Cl within 0.35 more. Two anions are bonded within 2.1 Å, or 2.3 with Cl. A metal's count of O leaves out an added O₂. Its bond to O is broken or made if it passes that length by 0.15 Å on both sides.", "film's_making": "The film is modelled by 7 cubic, periodic and stoichiometric cells of 162 atoms, with no surface and no hydrogen of their own. A learned potential cooled each from a melt, at 10 K/ps from 1,900 to 700 K, at no pressure. 1 more of this film's cells was dropped for beginning to crystallise. r²SCAN relaxed the cells to zero pressure, though a cube keeps a shear stress of about 1 GPa, and aged them: it put a vacancy (neutral, and +2) or a proton at each O, or a hydride beside each metal atom, relaxed, undid that and relaxed again, and kept any form that was over 0.04 eV lower with no O–O or metal–metal bond. A wider search can still find lower ones. A sputtered or ALD film isn't made so, and its structure may differ.", "known_errors": "At 14 sites of seven such defects in two compositions, r²SCAN's search was repeated with about twice the starts and paths. Two, of F and Cl in an O's place, found lower starts and hadn't ended. Of the others' 14 lowest barriers, eight stayed within 0.05 eV, and six fell, by 3 to 23%, so a lower hop is often missed. Converged again in cells four times as large, in r²SCAN at the lower cutoff, 13 barriers moved by 0.06 eV (root mean square; 4% of their mean), and one of them by about 20%. Another, which moves 26 atoms, didn't converge there. At the same structures, 94 r²SCAN barriers, none of them O₂'s, differed in VASP by 0.05 eV (root mean square; 4% of their mean), and the oxide ion's by 9%. Against the RPA at the same structures, 131 barriers of F, Cl, N₂ and the oxide ion differed by 8% in r²SCAN, 4% in HSE06, 5% in DD-PBE0 and 14% in HISS (root mean squares, over their mean of 1.3 eV). These defects' prefactors weren't tested, and nor was the harmonic approximation.", "lab_check": "We know of no measured barrier or rate that is surely this defect's, so these values are unchecked.", "cell": {"atoms": "In30 Ga6 Zn36 O90", "side_Å": 12.75, "film's_density_g/cm³": 6.14}, "site": "cell 4, site 81, an O that was chosen at random, apart from its cell's others", "charges": [{"charge": "−1", "start": {"it_is": "a fluoride ion", "its_anions": [{"atom": "F", "its_metals_(and_how_many_O_each_has)": "Ga at 2.02 Å (4 O), In at 2.33 Å (5 O), Zn at 2.45 Å (4 O)", "Bader_charge_e": -0.81}]}, "search": "42 relaxations at neighbouring places, 38 NEBs and 47 saddles, some of which may be the same", "hops": [{"hop": "F moves to another place", "its_move_Å": 2.08, "its_metals": {"kept": "none", "lost": "InGaZn", "gained": "InZn2"}, "saddles_on_the_way": 2, "film's_change": {"furthest_move": "F by 2.08 Å", "move_over_0.5_Å": "1 F, 4 O and 1 In", "bonds_broken": "3 In–O and 3 Zn–O", "bonds_made": "2 In–O and 1 Zn–O"}, "saddle": {"its_unstable_mode_moves_most": "O", "its_anions": [{"atom": "F", "its_metals_(and_how_many_O_each_has)": "Zn at 2.17 Å (3 O), Zn at 2.21 Å (4 O), In at 2.37 Å (4 O)", "Bader_charge_e": -0.82}], "moving_O's_metals": "Zn at 1.88 Å (4 O), In at 2.03 Å (4 O), In at 2.11 Å (6 O)", "atoms_within_3.5_Å_of_the_moving_O_xyz": "O 0.00 0.00 0.00; Zn -0.96 1.51 -0.58; In -0.81 -1.81 -0.48; In 1.00 1.10 1.50; F -2.69 -0.54 0.21; O 0.50 2.75 0.11; O 2.75 0.89 0.20; O 0.76 -2.84 0.38; O -0.65 -1.42 -2.52; O -0.86 1.33 2.51; Zn -1.98 -0.17 2.22; O -1.79 1.69 -2.30; O 1.94 -0.35 2.75; In 2.78 0.76 -1.84", "imaginary_wavenumber_cm⁻¹": 39}, "end": {"it_is": "a fluoride ion", "its_anions": [{"atom": "F", "its_metals_(and_how_many_O_each_has)": "Zn at 2.10 Å (3 O), In at 2.16 Å (4 O), Zn at 2.25 Å (4 O)", "Bader_charge_e": -0.81}]}, "end_over_the_start_eV": {"r²SCAN": 0.63, "HSE06": 0.67, "DD-PBE0": 0.67, "HISS": 0.71, "HSE06, relaxed": 0.67}, "barrier_eV": {"r²SCAN": 0.82, "HSE06": 0.77, "DD-PBE0": 0.77, "HISS": 0.67, "HSE06, relaxed": 0.78}, "barrier's_range_across_methods": {"eV": 0.15, "percent_of_their_mean": 20}, "zero-point_change_eV": 0.04, "rates": {"100 °C": {"prefactor_THz": 1.1, "log10_of_the_rate_per_second": {"r²SCAN": 1.0, "HSE06": 1.6, "DD-PBE0": 1.7, "HISS": 3.0, "HSE06, relaxed": 1.5}, "range_in_decades": 2.0}, "250 °C": {"prefactor_THz": 1.4, "log10_of_the_rate_per_second": {"r²SCAN": 4.3, "HSE06": 4.7, "DD-PBE0": 4.8, "HISS": 5.7, "HSE06, relaxed": 4.6}, "range_in_decades": 1.4}, "400 °C": {"prefactor_THz": 1.6, "log10_of_the_rate_per_second": {"r²SCAN": 6.1, "HSE06": 6.4, "DD-PBE0": 6.5, "HISS": 7.2, "HSE06, relaxed": 6.4}, "range_in_decades": 1.1}}, "notes": ["In HISS there is little or no barrier back, so the end wouldn't last."]}, {"hop": "F moves to another place", "its_move_Å": 5.53, "its_metals": {"kept": "none", "lost": "InGaZn", "gained": "Zn2"}, "saddles_on_the_way": 3, "film's_change": {"furthest_move": "F by 5.53 Å", "move_over_0.5_Å": "1 F, 3 O and 1 In", "bonds_broken": "1 In–O and 1 Zn–O", "bonds_made": "1 In–O and 1 Zn–O"}, "saddle": {"its_unstable_mode_moves_most": "F", "its_anions": [{"atom": "F", "its_metals_(and_how_many_O_each_has)": "Zn at 1.94 Å (3 O), In at 2.08 Å (4 O), In at 2.57 Å (6 O)", "Bader_charge_e": -0.81}], "atoms_within_3.5_Å_of_the_moving_F_xyz": "F 0.00 0.00 0.00; Zn -0.87 0.56 1.64; In 0.41 -1.04 -1.76; O 1.46 0.90 -1.88; In 1.91 1.68 0.33; O 0.13 2.17 1.46; O 1.88 -1.98 -0.70; O -1.36 -1.23 2.18; O -1.45 -2.00 -1.47; Zn -1.57 -2.44 0.47; Zn 0.23 2.39 -1.87; O -2.69 0.98 1.15; O 2.84 0.29 1.65", "imaginary_wavenumber_cm⁻¹": 68}, "end": {"it_is": "a fluoride ion", "its_anions": [{"atom": "F", "its_metals_(and_how_many_O_each_has)": "Zn at 2.05 Å (5 O), Zn at 2.07 Å (4 O)", "Bader_charge_e": -0.81}]}, "end_over_the_start_eV": {"r²SCAN": 0.74, "HSE06": 0.73, "DD-PBE0": 0.73, "HISS": 0.7, "HSE06, relaxed": 0.73}, "barrier_eV": {"r²SCAN": 1.17, "HSE06": 1.3, "DD-PBE0": 1.3, "HISS": 1.42, "HSE06, relaxed": 1.3}, "barrier's_range_across_methods": {"eV": 0.25, "percent_of_their_mean": 19}, "zero-point_change_eV": -0.01, "rates": {"100 °C": {"prefactor_THz": 12.0, "log10_of_the_rate_per_second": {"r²SCAN": -2.7, "HSE06": -4.5, "DD-PBE0": -4.5, "HISS": -6.0, "HSE06, relaxed": -4.5}, "range_in_decades": 3.3}, "250 °C": {"prefactor_THz": 12.0, "log10_of_the_rate_per_second": {"r²SCAN": 1.8, "HSE06": 0.6, "DD-PBE0": 0.6, "HISS": -0.5, "HSE06, relaxed": 0.6}, "range_in_decades": 2.4}, "400 °C": {"prefactor_THz": 12.0, "log10_of_the_rate_per_second": {"r²SCAN": 4.4, "HSE06": 3.4, "DD-PBE0": 3.4, "HISS": 2.5, "HSE06, relaxed": 3.4}, "range_in_decades": 1.9}}}], "barriers_of_the_other_hops_that_were_found,_in_r²SCAN_at_the_lower_cutoff_eV": [1.53, 1.68, 1.75, 1.94, 2.18, 2.45], "notes": ["While its hops were searched, it settled 0.20 eV under the first search's lowest form, in r²SCAN, and they start from there."]}], "note_on_the_runs": "A run of rough relaxations has up to four, with the time of all and the steps of the longest.", "run_times": ["rough r²SCAN relaxations of a search, in our DFT code, 12 runs (163 atoms): 122 to 2,353 s each on 4 vCPUs (AMD EPYC, Intel Xeon).", "rough r²SCAN bands, with their saddles and descents, in our DFT code, 38 runs (163 atoms): 336 to 3,750 s each on 4 vCPUs (AMD EPYC, Intel Xeon).", "r²SCAN saddle search and single point, in our DFT code, 2 runs (163 atoms): 185 to 408 s each on 8 vCPUs (AMD EPYC, Intel Xeon).", "single points in HSE06, DD-PBE0, HISS, with the search for lower states, in our DFT code, 4 runs (163 atoms): 38 to 46 s each on one H100.", "HSE06 saddle search and single point, in our DFT code, 2 runs (163 atoms): 32 to 66 s each on one H100.", "r²SCAN relaxation and single point, in our DFT code, 2 runs (163 atoms): 147 to 464 s each on 8 vCPUs (AMD EPYC, Intel Xeon).", "HSE06 relaxation and single point, in our DFT code, 2 runs (163 atoms): 23 to 29 s each on one H100.", "the whole cell's rough r²SCAN force constants, by finite differences, in our DFT code, 3 runs (163 atoms): 195 to 214 s each on one H100."]}